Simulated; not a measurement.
{"formula": "CmSeBr", "space_group": "P2_1/c", "property": "magnetic ground state among collinear orders", "method": {"name": "r²SCAN+rVV10", "program": "dft", "known_error": "On compounds of Ce, Yb and the actinides in our tests, it told rightly whether a magnet has a net moment or is an antiferromagnet in 29 of 41, and gave moments to 30 of 43 that have no magnetic order."}, "notes": ["The moments are spins alone, and a site's is that within a sphere whose radius is about 0.4 of its atom's shortest bond.", "The values with spin–orbit coupling rest on a further run, with no atom moved and the spins started along c. All the others leave it out.", "Nearly all the compounds of Cm from which the hull is built are copies of like elements' compounds, so a missing competing phase is likelier than usual.", "The gap in r²SCAN+rVV10 is typically 20 to 30% too narrow, by our tests.", "With spin–orbit coupling a gap in r²SCAN+rVV10 is usually too narrow, so it needn't be nearer the real one than the gap without."], "caution": "Some of these results are doubtful; see the notes after them.", "structure": {"cell": {"a": 6.983, "b": 7.169, "c": 7.144, "beta": 99.73}, "sites": [["Cm", "4e", 0.187, 0.0455, 0.2937], ["Se", "4e", 0.0686, 0.7383, 0.5093], ["Br", "4e", 0.4237, 0.1352, 0.6903]], "relaxed_in": "r²SCAN+rVV10", "starting_structure": "a guess, made by putting other elements into another crystal's structure, with its cell estimated from like compounds, by learned potentials and a fit to DFT's volumes"}, "values": {"magnetic_order": "antiferromagnetic", "kind_of_order_is_decided_in_this_method": true, "net_moment_μB_per_formula_unit": 0.0, "site_moments_μB": {"Cm": [6.75, -6.75]}, "with_spin_orbit": {"sizes_of_spin_moments_μB": {"Cm": 6.59}}, "without_it_on_the_same_k_points": {"sizes_of_spin_moments_μB": {"Cm": 6.75}}, "list_of_orders": [{"order": "the ground state's order (spins opposed in all of the Cm–Cm pairs at 4.31 Å, all at 4.42 Å, all at 4.89 Å, none at 5.54 Å and all at 5.77 Å)", "energy_meV_per_magnetic_atom": -5.5}, {"order": "spins opposed in all of the Cm–Cm pairs at 4.31 Å, all at 4.42 Å, none at 4.89 Å, none at 5.54 Å and none at 5.77 Å", "energy_meV_per_magnetic_atom": -5.4}, {"order": "spins opposed in all of the Cm–Cm pairs at 4.31 Å, half at 4.42 Å, all at 4.89 Å, half at 5.54 Å and half at 5.77 Å", "energy_meV_per_magnetic_atom": -4.5}, {"order": "spins opposed in all of the Cm–Cm pairs at 4.31 Å, none at 4.42 Å, all at 4.89 Å, all at 5.54 Å and none at 5.77 Å", "energy_meV_per_magnetic_atom": -4.4}, {"order": "spins opposed in all of the Cm–Cm pairs at 4.31 Å, none at 4.42 Å, none at 4.89 Å, all at 5.54 Å and all at 5.77 Å", "energy_meV_per_magnetic_atom": -4.0}, {"order": "parallel spins", "energy_meV_per_magnetic_atom": 0}]}, "ground_state": {"method": "r²SCAN+rVV10", "program": "dft", "energy_above_hull_meV_per_atom": 16}, "notes_on_the_results": {"notes": ["By their coarse meshes of k-points, the list's energies can be several meV off.", "Spins are opposed in all of the Cm–Cm pairs at 4.31 Å and in all at 4.42 Å. The spins form alternating (100) layers, 2.6 to 4.3 Å apart. The pairs that Se or Br bridges at over 140° are Cm–Se–Cm at 5.54 Å (147°), all parallel; and Cm–Br–Cm at 5.77 Å (149°), all opposed.", "This is the lowest state found from 13 collinear starts. The list's distances and energies, per Cm, are from rougher runs with fewer k-points, on the structure relaxed from parallel spins. With the full k-points, and relaxed only where that promised a gain, this state lies 5.4 meV per Cm below parallel spins. Relaxing this order promised next to no gain, so its structure is the one to which the parallel start relaxed. The list leaves out further states, from −4.2 up."]}}